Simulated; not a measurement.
{"series": "Adsorption of CO on AlN(10-10)", "what_changes": "how the surface is ended", "about": "These values are gathered from the members' own records, and the series may have further members that aren't given here. A pair of members is compared in the methods that have both. The methods disagree on it if two put it in opposite orders, each by more than any stated margin, and it's otherwise too close to tell if one is within that margin. Signs are counted likewise. A percentage is null where the mean size is within the margin. Agreement between methods doesn't show that they're right.", "quantities": [{"quantity": "adsorption energy, in eV", "methods_and_checks": ["Plane-wave PAW DFT, with one adsorbate in a periodic slab's cell. A learned potential proposed the poses, r²SCAN+rVV10 relaxed the best, and the other functionals took its lowest structure, which they relaxed again on metals and left as it was elsewhere, so another form may be lower in them. Each value is for the lowest structure found in which the adsorbate stays whole, counted from the clean slab and the free adsorbate, and is negative for binding. A member that reacted in every start, or in effect in its lowest structure, is missing. Reactions weren't searched for and no barrier was calculated, so a member with no remark on a lower product may be only metastable too. Members can also differ in their cell, as each one's coverage shows, and unlike surfaces in their slab's thickness and in how fully they're ended."], "members": [{"member": "bare AlN(10-10)", "note": "1.1 per nm²; C bonded to the surface's Al at 2.15 Å; its class is unchecked against measurements", "r²SCAN+rVV10": -0.91, "rev-vdW-DF2": -0.85, "RPBE-D3": -0.79, "HSE06-D3": -0.85, "ωB97M-V": -0.65}, {"member": "AlN(10-10), with one F on each top Al and one H on each top N", "note": "1.1 per nm²; no bond to the surface; its class is unchecked against measurements", "r²SCAN+rVV10": -0.26, "rev-vdW-DF2": -0.24, "RPBE-D3": -0.25, "HSE06-D3": -0.28, "ωB97M-V": -0.27}, {"member": "AlN(10-10), with one NH₂ on each top Al and one H on each top N", "note": "1.1 per nm²; no bond to the surface; its class is unchecked against measurements", "r²SCAN+rVV10": -0.17, "rev-vdW-DF2": -0.15, "RPBE-D3": -0.18, "HSE06-D3": -0.19, "ωB97M-V": -0.16}, {"member": "AlN(10-10), with one OH on each top Al and one H on each top N", "note": "1.1 per nm²; no bond to the surface; counted from a metastable form of the clean slab; its class is unchecked against measurements", "r²SCAN+rVV10": -0.2, "rev-vdW-DF2": -0.16, "RPBE-D3": -0.19, "HSE06-D3": -0.21, "ωB97M-V": -0.2}], "agreement": {"margin": 0.05, "all methods": {"on_each_member's_sign": {"agree": 4, "disagree": 0}, "on_each_pair's_order": {"agree": 5, "disagree": 0, "too_close_to_tell": 1}}, "rev-vdW-DF2 against r²SCAN+rVV10": {"on_each_member's_sign": {"agree": 4, "disagree": 0}, "on_each_pair's_order": {"agree": 5, "disagree": 0, "too_close_to_tell": 1}, "mean_difference": 0.035, "mean_absolute_difference_as_percent_of_the_mean_size": 9.1, "mean_absolute_difference_in_changes_between_members_as_percent_of_their_mean_size": 6.1}, "RPBE-D3 against r²SCAN+rVV10": {"on_each_member's_sign": {"agree": 4, "disagree": 0}, "on_each_pair's_order": {"agree": 5, "disagree": 0, "too_close_to_tell": 1}, "mean_difference": 0.0325, "mean_absolute_difference_as_percent_of_the_mean_size": 9.7, "mean_absolute_difference_in_changes_between_members_as_percent_of_their_mean_size": 17.1}, "HSE06-D3 against r²SCAN+rVV10": {"on_each_member's_sign": {"agree": 4, "disagree": 0}, "on_each_pair's_order": {"agree": 5, "disagree": 0, "too_close_to_tell": 1}, "mean_difference": 0.0025, "mean_absolute_difference_as_percent_of_the_mean_size": 7.1, "mean_absolute_difference_in_changes_between_members_as_percent_of_their_mean_size": 11.0}, "ωB97M-V against r²SCAN+rVV10": {"on_each_member's_sign": {"agree": 4, "disagree": 0}, "on_each_pair's_order": {"agree": 5, "disagree": 0, "too_close_to_tell": 1}, "mean_difference": 0.065, "mean_absolute_difference_as_percent_of_the_mean_size": 18.2, "mean_absolute_difference_in_changes_between_members_as_percent_of_their_mean_size": 36.0}}}]}